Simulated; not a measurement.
{"series": "Adsorption of compounds of Zr on Ru(0001), with a quarter layer of O in hcp hollows (2×2)", "what_changes": "the ligands", "about": "These values are gathered from the members' own records, and the series may have further members that aren't given here. A pair of members is compared in the methods that have both. The methods disagree on it if two put it in opposite orders, each by more than any stated margin, and it's otherwise too close to tell if one is within that margin. Signs are counted likewise. A percentage is null where the mean size is within the margin. Agreement between methods doesn't show that they're right.", "quantities": [{"quantity": "adsorption energy, in eV", "methods_and_checks": ["Plane-wave PAW DFT, with one adsorbate in a periodic slab's cell. A learned potential proposed the poses, r²SCAN+rVV10 relaxed the best, and the other functionals took its lowest structure, which they relaxed again on metals and left as it was elsewhere, so another form may be lower in them. Each value is for the lowest structure found in which the adsorbate stays whole, counted from the clean slab and the free adsorbate, and is negative for binding. A member that reacted in every start, or in effect in its lowest structure, is missing. Reactions weren't searched for and no barrier was calculated, so a member with no remark on a lower product may be only metastable too. Members can also differ in their cell, as each one's coverage shows, and unlike surfaces in their slab's thickness and in how fully they're ended."], "members": [{"member": "ZrCl4", "note": "1.0 per nm²; Zr bonded to the surface's Ru at 2.73 Å; its class is unchecked against measurements", "r²SCAN+rVV10": -2.89, "rev-vdW-DF2": -2.43, "vdW-DF2": -1.7}, {"member": "Zr(NMe2)4", "note": "1.0 per nm²; Zr bonded to the surface's Ru at 2.83 Å; its class is unchecked against measurements", "r²SCAN+rVV10": -3.33, "rev-vdW-DF2": -2.78, "vdW-DF2": -1.92}, {"member": "ZrCp(NMe2)3", "note": "1.0 per nm²; Zr bonded to the surface's O at 2.20 Å; its class is unchecked against measurements", "r²SCAN+rVV10": -2.43, "rev-vdW-DF2": -1.88, "vdW-DF2": -1.13}, {"member": "Zr(NEtMe)4", "note": "0.6 per nm²; Zr bonded to the surface's O at 2.12 Å; its class is unchecked against measurements", "r²SCAN+rVV10": -3.01, "rev-vdW-DF2": -2.34, "vdW-DF2": -1.54}], "agreement": {"margin": 0.05, "all methods": {"on_each_member's_sign": {"agree": 4, "disagree": 0}, "on_each_pair's_order": {"agree": 5, "disagree": 1}}, "rev-vdW-DF2 against r²SCAN+rVV10": {"on_each_member's_sign": {"agree": 4, "disagree": 0}, "on_each_pair's_order": {"agree": 5, "disagree": 1}, "mean_difference": 0.558, "mean_absolute_difference_as_percent_of_the_mean_size": 19.1, "mean_absolute_difference_in_changes_between_members_as_percent_of_their_mean_size": 22.3}, "vdW-DF2 against r²SCAN+rVV10": {"on_each_member's_sign": {"agree": 4, "disagree": 0}, "on_each_pair's_order": {"agree": 5, "disagree": 1}, "mean_difference": 1.34, "mean_absolute_difference_as_percent_of_the_mean_size": 46.1, "mean_absolute_difference_in_changes_between_members_as_percent_of_their_mean_size": 33.7}}}]}